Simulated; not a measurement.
{"series": "Single impacts of an atom at 5 eV on a free monolayer of h-BN, along the normal, aimed at point 1 of an evenly scattered sequence", "what_changes": "the projectile", "about": "These values are gathered from the members' own records, and the series may have further members that aren't given here. A pair of members is compared in the methods that have both. The methods disagree on it if two put it in opposite orders, each by more than any stated margin, and it's otherwise too close to tell if one is within that margin. Signs are counted likewise. A percentage is null where the mean size is within the margin. Agreement between methods doesn't show that they're right.", "quantities": [{"quantity": "the share of its energy that the projectile takes away, in %", "methods_and_checks": ["Each value is from one trajectory of a neutral atom into a slab at rest, by Born–Oppenheimer dynamics in VASP in the functional that is named. It hasn't been checked against measurements. The periodic cells are small, which can change what leaves and the damage. Such cells were tested against much larger ones with Ar, on a learned potential. Where either cell lost an atom off its top, both lost as many in about 70%. The counts of broken bonds differed by 28% of their mean. Bonds are judged by distance."], "members": [{"member": "H", "note": "In r²SCAN: The H is reflected, and keeps 3.38 eV (67.6% of its energy). Nothing else leaves within 81 fs. No bond is left broken or new.", "r²SCAN": 67.6}, {"member": "O", "note": "In r²SCAN: The O stays, and once relaxed lies 1.3 Å above the host's top, bonded to 1 B and 1 N (1.47 to 1.51 Å). Nothing leaves within 239 fs. Once relaxed, the slab's remaining atoms are within 0.4 Å of their places, and no bond between them is broken or new. Its own record lists a doubt.", "r²SCAN": 0.0}, {"member": "F", "note": "In r²SCAN: The F stays, and once relaxed lies 1.9 Å above the host's top, bonded to 1 B (1.44 Å). Nothing leaves within 238 fs. Once relaxed, the slab's remaining atoms are within 0.6 Å of their places, and no bond between them is broken or new.", "r²SCAN": 0.0}, {"member": "Cl", "note": "In r²SCAN: The Cl is reflected, but lacks 0.12 eV along the normal to get away, and so would fall back, which wasn't followed. Nothing else leaves within 225 fs. No bond is left broken or new. Its own record lists a doubt.", "r²SCAN": 0.0}]}, {"quantity": "the projectile's greatest depth beneath the host's highest atom, in Å", "methods_and_checks": ["Each value is from one trajectory of a neutral atom into a slab at rest, by Born–Oppenheimer dynamics in VASP in the functional that is named. It hasn't been checked against measurements."], "members": [{"member": "H", "r²SCAN": -0.63}, {"member": "O", "note": "Its own record lists a doubt.", "r²SCAN": -0.54}, {"member": "F", "r²SCAN": -1.09}, {"member": "Cl", "note": "Its own record lists a doubt.", "r²SCAN": -1.44}]}, {"quantity": "the greatest kinetic energy of any of the slab's atoms, in eV", "methods_and_checks": ["Each value is from one trajectory of a neutral atom into a slab at rest, by Born–Oppenheimer dynamics in VASP in the functional that is named. It hasn't been checked against measurements."], "members": [{"member": "H", "r²SCAN": 0.5}, {"member": "O", "note": "Its own record lists a doubt.", "r²SCAN": 2.48}, {"member": "F", "r²SCAN": 2.9}, {"member": "Cl", "note": "Its own record lists a doubt.", "r²SCAN": 1.59}]}, {"quantity": "the potential energy at the step with the greatest force on the projectile, in eV", "methods_and_checks": ["Single points in VASP on structures from one r²SCAN trajectory for each member, counted from the slab at rest and the projectile far away. All the methods share those structures, and what an impact leaves is partly chance, so their agreement doesn't make a jump between members a trend. No such energy has been checked against a measurement."], "members": [{"member": "H", "r²SCAN": 4.53, "r²SCAN+rVV10": 4.51, "PBEsol": 4.23, "RPBE": 4.62}, {"member": "O", "note": "Its own record lists a doubt.", "r²SCAN": 1.89, "r²SCAN+rVV10": 1.81, "PBEsol": 1.06, "RPBE": 2.3}, {"member": "F", "r²SCAN": 2.25, "r²SCAN+rVV10": 2.18, "PBEsol": 1.73, "RPBE": 2.69, "HSE06": 2.42}, {"member": "Cl", "note": "Its own record lists a doubt.", "r²SCAN": 2.7, "r²SCAN+rVV10": 2.56, "PBEsol": 2.14, "RPBE": 3.07}], "agreement": {"margin": 0.2, "all methods": {"on_each_member's_sign": {"agree": 4, "disagree": 0}, "on_each_pair's_order": {"agree": 6, "disagree": 0}}, "r²SCAN+rVV10 against r²SCAN": {"on_each_member's_sign": {"agree": 4, "disagree": 0}, "on_each_pair's_order": {"agree": 6, "disagree": 0}, "mean_difference": -0.0775, "mean_absolute_difference_as_percent_of_the_mean_size": 2.7, "mean_absolute_difference_in_changes_between_members_as_percent_of_their_mean_size": 4.4}, "PBEsol against r²SCAN": {"on_each_member's_sign": {"agree": 4, "disagree": 0}, "on_each_pair's_order": {"agree": 6, "disagree": 0}, "mean_difference": -0.552, "mean_absolute_difference_as_percent_of_the_mean_size": 19.4, "mean_absolute_difference_in_changes_between_members_as_percent_of_their_mean_size": 19.5}, "RPBE against r²SCAN": {"on_each_member's_sign": {"agree": 4, "disagree": 0}, "on_each_pair's_order": {"agree": 6, "disagree": 0}, "mean_difference": 0.327, "mean_absolute_difference_as_percent_of_the_mean_size": 11.5, "mean_absolute_difference_in_changes_between_members_as_percent_of_their_mean_size": 13.0}}}, {"quantity": "the lasting energy of the relaxed slab and of all that left it, in eV", "methods_and_checks": ["Single points in VASP on structures from one r²SCAN trajectory for each member, counted from the slab at rest and the projectile far away. All the methods share those structures, and what an impact leaves is partly chance, so their agreement doesn't make a jump between members a trend. No such energy has been checked against a measurement. The periodic cells are small, which can change what leaves and the damage. Such cells were tested against much larger ones with Ar, on a learned potential. Where either cell lost an atom off its top, both lost as many in about 70%. The counts of broken bonds differed by 28% of their mean. Bonds are judged by distance."], "members": [{"member": "H", "note": "No bond is left broken or new."}, {"member": "O", "note": "One k-point couples the damage to its periodic images, so each method's value includes +0.00 eV, by which a shifted 2×2 mesh changes r²SCAN's on the same structures. Its own record lists a doubt.", "r²SCAN": -1.25, "r²SCAN+rVV10": -1.33, "PBEsol": -2.13, "RPBE": -1.33}, {"member": "F", "note": "One k-point couples the damage to its periodic images, so each method's value includes +0.02 eV, by which a shifted 2×2 mesh changes r²SCAN's on the same structures.", "r²SCAN": -1.4, "r²SCAN+rVV10": -1.46, "PBEsol": -2.07, "RPBE": -1.55}, {"member": "Cl", "note": "It's left out, since something that couldn't get away along the normal was taken out. Its own record lists a doubt."}], "agreement": {"margin": 0.3, "all methods": {"on_each_member's_sign": {"agree": 2, "disagree": 0}, "on_each_pair's_order": {"agree": 0, "disagree": 0, "too_close_to_tell": 1}}, "r²SCAN+rVV10 against r²SCAN": {"on_each_member's_sign": {"agree": 2, "disagree": 0}, "on_each_pair's_order": {"agree": 0, "disagree": 0, "too_close_to_tell": 1}, "mean_difference": -0.07, "mean_absolute_difference_as_percent_of_the_mean_size": 5.3, "mean_absolute_difference_in_changes_between_members_as_percent_of_their_mean_size": null}, "PBEsol against r²SCAN": {"on_each_member's_sign": {"agree": 2, "disagree": 0}, "on_each_pair's_order": {"agree": 0, "disagree": 0, "too_close_to_tell": 1}, "mean_difference": -0.775, "mean_absolute_difference_as_percent_of_the_mean_size": 58.5, "mean_absolute_difference_in_changes_between_members_as_percent_of_their_mean_size": null}, "RPBE against r²SCAN": {"on_each_member's_sign": {"agree": 2, "disagree": 0}, "on_each_pair's_order": {"agree": 0, "disagree": 0, "too_close_to_tell": 1}, "mean_difference": -0.115, "mean_absolute_difference_as_percent_of_the_mean_size": 8.7, "mean_absolute_difference_in_changes_between_members_as_percent_of_their_mean_size": null}}}]}